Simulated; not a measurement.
{"series": "Pairs of an interstitial H with a defect on a site of O in hexagonal La2O3, at the charge -2", "what_changes": "the partner", "about": "These values are gathered from the members' own records, and the series may have further members that aren't given here. A pair of members is compared in the methods that have both. The methods disagree on it if two put it in opposite orders, each by more than any stated margin, and it's otherwise too close to tell if one is within that margin. Signs are counted likewise. A percentage is null where the mean size is within the margin. Agreement between methods doesn't show that they're right.", "quantities": [{"quantity": "the relaxation volume with the Fermi level tied to the valence band's edge, in Å³", "methods_and_checks": ["Plane-wave PAW DFT, from supercells' stresses, with each method on its own lattice. Against measurements, and as a share of their mean size, HSE06 missed the volumes of 12 dopants in Si, Ge, GaAs and diamond by 20% on average, the pressure shifts of 16 levels in Si, Ge, GaAs and InP by 19%, and the traceless dipoles of 6 defects in Si and diamond by 26%, with every clear sign right. Most of those levels' shifts are largely the band's own. No other host was checked, and so no oxide or nitride."], "members": [{"member": "N on a site of O", "note": "In the search this pair lay above its separated parts at every Fermi level, so it isn't bound, and would last only while they can't move.", "HSE06": 8.2, "DD-r²SCAN": 7.8, "r²SCAN": 7.2}, {"member": "a vacancy of O", "HSE06": 6.4, "DD-r²SCAN": 6.0}]}]}